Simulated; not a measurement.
{"formula": "K2Os3O5Cl7", "space_group": "C2/c", "property": "Bader charges", "method": {"name": "r²SCAN, with Bader's analysis of the density", "program": "our DFT code", "known_error": "In our tests on over 100 crystals, our DFT code's and VASP's mean charges of an element differed by 0.01 e in the median, and by about 0.3 e at most, in perchlorates, where our DFT code's match a calculation with all the electrons."}, "notes": ["Sites are numbered by element in the order of the structure's list, and are given only where an element's atoms differ by 0.05 e or more.", "A Bader charge is not an oxidation state: in a salt it's usually smaller, and in an alloy it also counts how the atoms share the space.", "Our own script averages the atoms' charges, and gives any maximum of the density on a bond between two like atoms of a non-metal or metalloid to those atoms.", "Electrons between the atoms, as in an electride, count as an atom's unless the density has a maximum there.", "The values leave out spin–orbit coupling.", "The remaining notes are on the crystal's structure and ground state.", "Without a U, r²SCAN can turn an insulating oxide or halide with moments into a metal.", "r²SCAN can give a metal moments that are too large, or that the real one lacks, and can choose the wrong order."], "values": {"mean_charges_e": {"K": 0.88, "Os": 2.13, "O": -0.88, "Cl": -0.54}, "charges_of_unlike_sites_e": {"Os1": 2.25, "Os2": 2.07, "Cl1": -0.48, "Cl2": -0.56, "Cl3": -0.54, "Cl4": -0.55}, "mean_basin_volumes_Å3": {"K": 21.7, "Os": 11.9, "O": 12.7, "Cl": 29.4}}, "structure": {"cell": {"a": 16.619, "b": 8.496, "c": 10.487, "beta": 109.09}, "sites": [["K", "8f", 0.2223, 0.0331, 0.3629], ["Os", "4e", 0, 0.4416, 0.25], ["Os", "8f", 0.0014, 0.2104, 0.9569], ["O", "4a", 0, 0, 0], ["O", "8f", 0.0003, 0.2924, 0.12], ["O", "8f", 0.0006, 0.403, 0.8764], ["Cl", "4e", 0, 0.919, 0.25], ["Cl", "8f", 0.1499, 0.2023, 0.6234], ["Cl", "8f", 0.1524, 0.208, 0.0335], ["Cl", "8f", 0.1519, 0.436, 0.327]], "relaxed_in": "r²SCAN", "starting_structure": "a guess, made by putting other elements into another crystal's structure, and relaxing or resizing it with learned potentials"}, "ground_state": {"method": "r²SCAN", "program": "our DFT code", "energy_above_hull_meV_per_atom": 0, "magnetic_order": "antiferromagnetic"}, "notes_on_the_results": {"notes": ["The remaining notes are on the crystal's structure and ground state.", "Spin–orbit coupling takes the ground state's density of states at the Fermi level from 0.09 to 0.00 per eV per atom."]}, "run_times": {"this_property": ["Our DFT code, r²SCAN single point with Bader charges (34 atoms, 60 k-points, spin-polarised): 4.1 min on 16 vCPUs (Intel Xeon)."]}}